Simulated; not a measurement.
{"title": "C dissolved in TiAl, between its sites and at its vacancies", "series": ["C in intermetallic compounds, at vacancies", "C in intermetallic compounds, between the sites", "Light impurities in TiAl, at Al vacancies", "Light impurities in TiAl, at Ti vacancies", "Light impurities in TiAl, between the sites"], "method": "Plane-wave PAW DFT in VASP 6.6.1, in a neutral periodic cell of the ideal crystal, of fixed size, with no spin–orbit coupling. The supercells have no spin, though PBEsol tested the guest's main structures for a moment. The learned potentials PET-MAD-S 1.6 and PET-OMat-S 1.0 proposed structures and shaped the optimiser's steps, and give none of the values. r²SCAN relaxed them with quicker settings: a coarse 2×2×2 k-mesh, a smearing of 0.2 eV, a cutoff of 400 eV, and softer PAW datasets, some with fewer semicore shells. Those also gave the guest's force constants, by central differences with the host held still. Its final energies are single points at 500 eV, with the recommended or harder datasets, on a 5×5×4 mesh in the coarse mesh's density (Harris's energy), extrapolated from a smearing of 0.1 eV to none. For those each structure was given any symmetry that it had within 0.1 Å, and stretched to those datasets' lattice, which was relaxed at 800 eV. r²SCAN+rVV10, PBEsol and RPBE gave single points at those structures on the coarse mesh, stretched to each one's own lattice (for r²SCAN+rVV10 only to first order, by the pressure), and take r²SCAN's correction for the mesh and its force constants. Each relaxed its own gases and elements.", "search": "Each potential relaxed the guest from starts all over the crystal and within 2.8 Å of each vacancy, and shook the lowest forms. Forms with a neighbour of another element in the vacancy, and the guest at that neighbour's site, were also sought. r²SCAN screened the unlike low ones by single points, and relaxed the likeliest. A lower form can be missed, and the guest meets no other defect or guest. Twenty random cases were searched again, harder and from another seed but with the same potentials. They gave no lower interstitial, and one trap that was 0.04 eV lower. ", "definitions": "A solution energy is that of putting one guest atom in the crystal, in the lowest form found, and is positive where that costs energy. It's static unless it has the zero-point energies, of the guest and the gas alone. At a vacancy the guest may take the empty site or lie beside it, and the removed atom joins its own pure element (face-centred cubic Al; hexagonal close-packed Ti), so those energies are lower in a crystal that is poor in that element, and the sites are not for one equilibrium. A binding energy is that gained when an interstitial guest meets a vacancy that is already there. A solubility is the guests per host atom in equilibrium with 1 bar of each named gas, for an ideal gas and guests that don't meet. Above about −2 it only says how far the guest's activity must fall for the solution to be dilute, and any compound that the guest forms with the host would cap it. Values at a temperature count the guest's own harmonic vibrations and its equivalent places, but not the host's vibrations, expansion, melting or changes of phase, which can be worth a decade or two. A relaxation volume is the defect's swelling of the crystal at a fixed shape: the rise in the cell's pressure times its volume, over the bulk modulus for an even scaling of the perfect crystal. A free crystal's can differ much where the crystal is anisotropic or its atoms shift under pressure, and a small one even in sign. The strain energy is roughly what the even swelling would release, and hasn't been taken off.", "known_errors": "We found no sound measurement for this sort of guest and host, so these values are unchecked. In tests, a still finer mesh moved solution and binding energies by up to 0.07 eV (6%) in eight cases, harder datasets at 600 eV by up to 0.04 eV (1%) in six, and a self-consistent density moved five solution energies by up to 0.03 eV (1%). Seventeen metals' vacancies were within 3% of a second program's. The fine mesh's own correction can be 0.6 eV (20 to 60%), so the other methods, which borrow it, aren't wholly independent. The cell's size wasn't tested. Relaxation volumes come from the coarse mesh, and were up to 12% off for five interstitials, and probably about 20% for copper's vacancy, though one doubtful test gave 50%.", "doubts": ["In tests with spin in another program, r²SCAN gave this crystal moments, alone or around a vacancy, which are probably an error of that functional. These runs leave them out."], "host": {"name": "TiAl", "structure": "CuAu type", "space_group": "P4/mmm (123)", "r²SCAN lattice constants, Å": [2.812, 2.812, 4.065], "r²SCAN bulk modulus, under a uniform stretch with no relaxation, GPa": 121, "supercell": "96 sites, about 11 Å or more from their images", "formation energy, eV per atom": {"r²SCAN": -0.45, "r²SCAN+rVV10": -0.45, "PBEsol": -0.41, "RPBE": -0.4}, "r²SCAN mean Bader charges, e": {"Ti": 0.76, "Al": -0.76}}, "forms": {"as an interstitial": {"solution energy, eV": {"from diamond": {"static": {"r²SCAN": -0.77, "r²SCAN+rVV10": -0.77, "PBEsol": -0.76, "RPBE": -0.67}}, "from CH₄, leaving H₂": {"static": {"r²SCAN": 0.57, "r²SCAN+rVV10": 0.45, "PBEsol": 0.54, "RPBE": 0.78}, "with zero-point energies": {"r²SCAN": 0.02, "r²SCAN+rVV10": -0.1, "PBEsol": 0.0, "RPBE": 0.24}}}, "agreement": "r²SCAN, r²SCAN+rVV10, PBEsol and RPBE put the static solution energy from diamond from -0.77 to -0.67 eV, a spread of 13% of r²SCAN's value.", "log₁₀ of the solubility in this form": {"under CH₄ and H₂": {"100 °C": {"r²SCAN": 2.4, "r²SCAN+rVV10": 4.0, "PBEsol": 2.8, "RPBE": -0.6}, "400 °C": {"r²SCAN": 3.5, "r²SCAN+rVV10": 4.4, "PBEsol": 3.7, "RPBE": 1.8}, "800 °C": {"r²SCAN": 4.2, "r²SCAN+rVV10": 4.8, "PBEsol": 4.3, "RPBE": 3.2}}}, "r²SCAN's lowest form": {"form": "The guest lies 1.99 Å from the nearest site, which is one of Ti.", "guest's nearest atoms' distances, Å": {"Al": [2.05, 2.05], "Ti": [2.07, 2.07, 2.07, 2.07]}, "guest's Bader charge, e": -2.64, "guest's Bader volume, Å³": 15.0, "quanta of the guest's vibrations, meV": [75, 78, 78], "relaxation volume, Å³": 5.6, "strain energy of the fixed cell, eV": 0.01, "atoms around the guest (x y z from it, Å)": "Al 0.00 0.00 2.05; Al 0.00 0.00 -2.05; Ti -1.46 -1.46 0.00; Ti -1.46 1.46 0.00; Ti 1.46 -1.46 0.00; Ti 1.46 1.46 0.00; Al -2.84 0.00 2.04; Al 2.84 0.00 2.04; Al 0.00 2.84 2.04; Al 0.00 -2.84 2.04; Al -2.84 0.00 -2.04; Al 2.84 0.00 -2.04; Al 0.00 2.84 -2.04; Al 0.00 -2.84 -2.04"}}, "at the Al vacancy": {"lone vacancy's formation energy, eV": {"r²SCAN": 3.06, "r²SCAN+rVV10": 3.13, "PBEsol": 2.88, "RPBE": 2.72}, "solution energy, with the making of the vacancy, eV": {"from diamond": {"static": {"r²SCAN": 2.08, "r²SCAN+rVV10": 2.16, "PBEsol": 2.02, "RPBE": 1.85}}, "from CH₄, leaving H₂": {"static": {"r²SCAN": 3.43, "r²SCAN+rVV10": 3.38, "PBEsol": 3.31, "RPBE": 3.3}, "with zero-point energies": {"r²SCAN": 2.87, "r²SCAN+rVV10": 2.83, "PBEsol": 2.76, "RPBE": 2.76}}}, "binding energy, eV": {"static": {"r²SCAN": 0.2, "r²SCAN+rVV10": 0.2, "PBEsol": 0.11, "RPBE": 0.2}, "with zero-point energies": {"r²SCAN": 0.21, "r²SCAN+rVV10": 0.21, "PBEsol": 0.11, "RPBE": 0.21}}, "agreement": "r²SCAN, r²SCAN+rVV10, PBEsol and RPBE put the static binding energy from 0.11 to 0.20 eV, a spread of 45% of r²SCAN's value.", "log₁₀ of the vacancies per host atom that would trap half of the guests": {"100 °C": {"r²SCAN": -3.5, "r²SCAN+rVV10": -3.5, "PBEsol": -2.2, "RPBE": -3.4}, "400 °C": {"r²SCAN": -2.2, "r²SCAN+rVV10": -2.2, "PBEsol": -1.5, "RPBE": -2.2}, "800 °C": {"r²SCAN": -1.7, "r²SCAN+rVV10": -1.7, "PBEsol": -1.2, "RPBE": -1.6}}, "in r²SCAN": {"form": "The guest lies 1.99 Å from the nearest site, which is one of Ti. Site with no atom of its own within 0.7 Å: Al (2.1 Å from the guest).", "guest's nearest atoms' distances, Å": {"Ti": [2.04, 2.04, 2.04, 2.04], "Al": [2.04]}, "guest's Bader charge, e": -2.2, "guest's Bader volume, Å³": 15.5, "quanta of the guest's vibrations, meV": [55, 81, 81], "relaxation volume, Å³": 2.5, "strain energy of the fixed cell, eV": 0.0, "atoms around the guest (x y z from it, Å)": "Ti 1.44 -1.44 0.07; Ti 1.44 1.44 0.07; Ti -1.44 -1.44 0.07; Ti -1.44 1.44 0.07; Al 0.00 0.00 -2.04; Al 0.00 2.83 -2.00; Al 0.00 -2.83 -2.00; Al -2.83 0.00 -2.00; Al 2.83 0.00 -2.00"}}, "at the Ti vacancy": {"lone vacancy's formation energy, eV": {"r²SCAN": 2.07, "r²SCAN+rVV10": 2.14, "PBEsol": 1.97, "RPBE": 1.8}, "solution energy, with the making of the vacancy, eV": {"from diamond": {"static": {"r²SCAN": 1.69, "r²SCAN+rVV10": 1.76, "PBEsol": 1.7, "RPBE": 1.53}}, "from CH₄, leaving H₂": {"static": {"r²SCAN": 3.03, "r²SCAN+rVV10": 2.98, "PBEsol": 2.99, "RPBE": 2.97}, "with zero-point energies": {"r²SCAN": 2.47, "r²SCAN+rVV10": 2.42, "PBEsol": 2.44, "RPBE": 2.43}}}, "binding energy, eV": {"static": {"r²SCAN": -0.38, "r²SCAN+rVV10": -0.38, "PBEsol": -0.48, "RPBE": -0.39}, "with zero-point energies": {"r²SCAN": -0.37, "r²SCAN+rVV10": -0.37, "PBEsol": -0.47, "RPBE": -0.38}}, "agreement": "r²SCAN, r²SCAN+rVV10, PBEsol and RPBE put the static binding energy from -0.48 to -0.38 eV, a spread of 26% of r²SCAN's value.", "note": "The guest is hardly bound, or repelled, at the places tried near that vacancy, and one further off may bind it more.", "in r²SCAN": {"form": "The guest lies 1.87 Å from the nearest site, which is one of Ti. Site with no atom of its own within 0.7 Å: Ti (1.9 Å from the guest).", "guest's nearest atoms' distances, Å": {"Al": [2.01, 2.01], "Ti": [2.02, 2.02, 2.17]}, "guest's Bader charge, e": -2.42, "guest's Bader volume, Å³": 17.1, "quanta of the guest's vibrations, meV": [48, 76, 82], "relaxation volume, Å³": 0.0, "strain energy of the fixed cell, eV": 0.0, "atoms around the guest (x y z from it, Å)": "Al -0.03 0.03 2.01; Al -0.03 0.03 -2.01; Ti 1.36 1.49 0.00; Ti -1.49 -1.36 0.00; Ti -1.53 1.53 0.00; Al -0.10 -2.76 2.03; Al 2.76 0.10 2.03; Al -0.10 -2.76 -2.03; Al 2.76 0.10 -2.03"}}}, "run_times": ["a perfect crystal, relaxed in r²SCAN in VASP, 5 runs (1 to 2 atoms): 39 to 251 s each on 32 vCPUs (AMD EPYC).", "a perfect crystal, relaxed in PBEsol in VASP, 4 runs (1 to 2 atoms): 27 to 151 s each on 32 vCPUs (AMD EPYC, Intel Xeon).", "a perfect crystal, relaxed in RPBE in VASP, 4 runs (1 to 2 atoms): 27 to 138 s each on 32 vCPUs (AMD EPYC, Intel Xeon).", "a perfect crystal, relaxed in r²SCAN+rVV10 in VASP, 4 runs (1 to 2 atoms): 52 to 262 s each on 32 vCPUs (AMD EPYC).", "a reference gas, relaxed in r²SCAN in VASP, with its vibrations, 2 runs (2 to 5 atoms): 197 to 443 s each on 16 vCPUs (AMD EPYC).", "a reference gas, relaxed in PBEsol in VASP, with its vibrations, 2 runs (2 to 5 atoms): 195 to 223 s each on 16 vCPUs (AMD EPYC).", "a reference gas, relaxed in RPBE in VASP, with its vibrations, 2 runs (2 to 5 atoms): 90 to 269 s each on 16 vCPUs (AMD EPYC, Intel Xeon).", "a reference gas, relaxed in r²SCAN+rVV10 in VASP, with its vibrations, 2 runs (2 to 5 atoms): 550 to 2,214 s each on 16 vCPUs (AMD EPYC).", "single points in r²SCAN and r²SCAN+rVV10 in VASP, with Bader charges by critic2, and r²SCAN's levels on the fine mesh, 8 runs (95 to 97 atoms): 2,864 to 5,652 s each on 32 vCPUs (AMD EPYC, Intel Xeon).", "a PBEsol single point in VASP, on the coarse mesh, 8 runs (95 to 97 atoms): 402 to 712 s each on 16 vCPUs (AMD EPYC).", "a RPBE single point in VASP, on the coarse mesh, 8 runs (95 to 97 atoms): 453 to 931 s each on 16 vCPUs (AMD EPYC, Intel Xeon).", "a search for forms and paths with the learned potential PET-MAD-S 1.6, which only proposes structures (97 atoms): 936 s on 8 vCPUs (AMD EPYC).", "a search for forms and paths with the learned potential PET-OMat-S 1.0, which only proposes structures (97 atoms): 378 s on 8 vCPUs (AMD EPYC).", "the choice of the next runs, with any further paths from the learned potential PET-MAD-S 1.6, 5 runs: 2 to 42 s each on 4 vCPUs (AMD EPYC).", "a r²SCAN single point in VASP, to screen a proposed structure, 21 runs (95 to 97 atoms): 464 to 2,253 s each on 16 vCPUs (AMD EPYC, Intel Xeon).", "a r²SCAN relaxation in VASP, with the guest's force constants, 8 runs (96 to 97 atoms): 1,495 to 4,012 s each on 32 vCPUs (AMD EPYC, Intel Xeon).", "a r²SCAN search for a saddle in VASP, with the guest's force constants and a descent to its ends, 2 runs (97 atoms): 3,581 to 7,586 s each on 32 vCPUs (AMD EPYC, Intel Xeon).", "PBEsol single points in VASP, with and without spin, 4 runs (96 to 97 atoms): 1,461 to 1,796 s each on 16 vCPUs (AMD EPYC, Intel Xeon).", "a search for single sites' forms with the learned potential PET-MAD-S 1.6, which only proposes structures, 2 runs (95 atoms): 274 to 275 s each on 4 vCPUs (AMD EPYC).", "a search for single sites' forms with the learned potential PET-OMat-S 1.0, which only proposes structures, 2 runs (95 atoms): 157 to 168 s each on 4 vCPUs (AMD EPYC).", "a r²SCAN relaxation in VASP, 3 runs (95 atoms): 1,170 to 1,237 s each on 32 vCPUs (AMD EPYC, Intel Xeon).", "a search for the guest's forms at a vacancy with the learned potential PET-MAD-S 1.6, which only proposes structures, 4 runs (96 atoms): 122 to 233 s each on 8 vCPUs (AMD EPYC).", "a search for the guest's forms at a vacancy with the learned potential PET-OMat-S 1.0, which only proposes structures, 2 runs (96 atoms): 66 to 148 s each on 8 vCPUs (AMD EPYC)."]}